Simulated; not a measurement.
{"title": "Ordered monolayers of R–SH (R = octadecyl) on bare monoclinic HfO₂(-111)", "method": "Plane-wave PAW DFT in VASP 6.6.1, at 0 K with no vibrations. rev-vdW-DF2 relaxed the structures, and r²SCAN+rVV10, optB88-vdW and BEEF-vdW are single points on those. The three vdW-DFs use VASP's recommended PAW datasets at 500 eV, and r²SCAN+rVV10 harder ones at 600 eV. The single points have real-space projectors, a dipole correction and on a metal a finer mesh of k-points than the relaxations. Smearing is Gaussian, of 0.15 eV on a metal and otherwise 0.03, and energies are extrapolated to none. At each density, rigid molecules with extended chains were packed from random starts, the learned potential PET-MAD-S with D3 relaxed and varied the best of those, and DFT relaxed the lowest few. The free molecule is the lowest of up to four conformers, with its chain extended. A second search on the potential began from the lowest arrangements of the heads and their protons that it had found with ethyl tails.", "known_errors": "This kind of calculation missed our marks against measured monolayers, each of which was compared at its measured density, or else at the one with the lowest energy per molecule. For 33 layers the change of work function was off by 0.5 to 0.6 eV (69 to 87%, by the functional), mostly too negative, which is about as poor as guessing one value. Only 8 of those were measured from a clean face, and there rev-vdW-DF2 was off by 0.4 eV (56%). The tilts of 22 were off by 23° (109%), mostly too large. The thicknesses of 13 were off by 18%, and the densities of 18 by 19%, both mostly too small. The energies are unchecked. A second, harder search of 55 random layers found a packing over 0.1 eV lower for 3 of them, by up to 0.3 eV (16%). It moved their changes of work function, which depend strongly on the packing, by about 0.14 eV (12%) on average, and by up to 1.6 eV. Finer k-points moved 16 layers' energies by at most 0.02 eV (0.3% on average). The layer is a perfect crystal with at most three molecules in its cell, on a flat face. So small a cell can space the heads unevenly, which overstates a layer's crowding. A real layer has disordered chains, domains and pinholes, and may rebuild the face, as thiolates do on Cu, Ag and Au by binding adatoms. The search started from the stated form of the head, with acidic protons free to move, so another form may be lower. No barrier to forming the layer, or to its falling apart, was calculated. The energies leave out the entropy that a gas loses on binding, and any solvent, so they don't by themselves say which density forms. ", "face": {"name": "bare monoclinic HfO₂(-111)", "made": "The slab was cut from the bulk crystal, with 3 trilayers, of which the lowest is held. Its back is bare and relaxed. It keeps the lattice constants of r²SCAN+rVV10, and was relaxed again in each layer's own cell."}, "molecule": {"formula": "C₁₈H₃₈S", "smiles": "SCCCCCCCCCCCCCCCCCC", "R": "octadecyl"}, "equation": "R–SH → RS* + H*", "notation": "* marks what is on the face, and a negative energy is downhill from the clean face and the gas. The H* is on one of the face's anions. A tilt is from the face's normal, and the thickness runs from the clean face's highest atom to each molecule's highest, both other than H, and is averaged over the cell's molecules. The change of work function is that of the vacuum level over the face, against that under the slab. It leaves out band bending.", "layers": [{"molecules_per_nm²": 4.58, "area_per_molecule_Å²": 21.8, "molecules_in_the_cell": 2, "k_points": "3×3", "energy_of_the_equation_per_molecule_eV": {"rev-vdW-DF2": -2.58, "r²SCAN+rVV10": -2.79, "optB88-vdW": -3.26, "BEEF-vdW": -1.56}, "energy_per_area_in_rev-vdW-DF2_eV_per_nm²": -11.8, "change_of_work_function_eV": {"rev-vdW-DF2": -0.67, "r²SCAN+rVV10": -0.62, "optB88-vdW": -0.66, "BEEF-vdW": -0.6}, "tilt_of_each_tail_degrees": [41, 41], "thickness_Å": 18.9, "gauche_bonds_within_the_cell's_tails": 0, "each_molecule's_bonds_to_the_face_Å": ["S–Hf 2.58", "S–Hf 2.94"], "packings_relaxed_with_the_potential": 476, "DFT's_other_packings_above_it_eV_per_molecule": [0.13, 0.16], "notes_on_the_results": {"doubts": ["Protons moved as it relaxed. In each cell the molecules have given 1 to the face, where by the equation they give 2. The values are of the relaxed structure."]}}, {"molecules_per_nm²": 2.29, "area_per_molecule_Å²": 43.7, "molecules_in_the_cell": 1, "k_points": "3×3", "energy_of_the_equation_per_molecule_eV": {"rev-vdW-DF2": -3.0, "r²SCAN+rVV10": -3.26, "optB88-vdW": -3.63, "BEEF-vdW": -2.28}, "energy_per_area_in_rev-vdW-DF2_eV_per_nm²": -6.9, "change_of_work_function_eV": {"rev-vdW-DF2": -0.89, "r²SCAN+rVV10": -0.85, "optB88-vdW": -0.88, "BEEF-vdW": -0.81}, "tilt_of_each_tail_degrees": [66], "thickness_Å": 10.4, "gauche_bonds_within_the_cell's_tails": 0, "each_molecule's_bonds_to_the_face_Å": ["S–Hf 2.62, S–Hf 2.84"], "packings_relaxed_with_the_potential": 225, "DFT's_other_packings_above_it_eV_per_molecule": [0.04, 0.09, 0.14]}], "between_the_densities": {"molecules_per_nm²_with_the_lowest_energy_per_molecule": {"rev-vdW-DF2": 2.29, "r²SCAN+rVV10": 2.29, "optB88-vdW": 2.29, "BEEF-vdW": 2.29}, "one_density_is_within_0.05_eV_of_the_lowest_in_every_method": true, "energy_of_each_added_molecule_eV": {"from 2.29 to 4.58 per nm²": {"rev-vdW-DF2": -2.2, "r²SCAN+rVV10": -2.3, "optB88-vdW": -2.9, "BEEF-vdW": -0.8}}, "note": "An added molecule's energy is a small difference between two layers, which magnifies their errors several times."}, "structure_of_one_layer": {"molecules_per_nm²": 4.58, "cell_Å": [[6.265, 3.678, 0.0], [-5.605, 3.678, 0.0], [0.0, 0.0, 54.0]], "atoms_Å": ["O -3.95 3.17 1.00 held", "O 4.99 4.09 1.45 held", "O -1.22 4.18 1.55 held", "Hf -2.43 2.31 1.90 held", "O 2.56 4.31 1.95 held", "Hf 3.79 2.56 2.16 held", "Hf 0.65 3.77 2.45 held", "O 1.77 1.99 2.14 held", "Hf -5.03 3.99 2.42 held", "O 0.22 5.78 2.94 held", "O -0.57 2.21 3.15 held", "O -3.36 3.06 3.49 held", "O 3.72 2.88 4.13", "O 1.03 3.84 4.50", "O 0.23 0.27 4.73", "Hf -0.11 5.70 5.04", "O -1.38 4.10 5.26", "Hf -0.28 2.25 5.30", "Hf -3.34 3.50 5.49", "O -2.23 1.68 5.54", "Hf 2.76 3.79 5.74", "O 1.78 1.81 6.07", "O 1.62 5.61 6.26", "O 4.52 2.94 6.60", "O -0.26 2.61 7.35", "O -3.03 3.54 7.67", "O 2.42 3.67 7.83", "Hf 1.46 1.70 8.22", "O -5.35 3.76 8.66", "Hf 2.03 5.62 8.48", "Hf 4.50 3.21 8.56", "O 0.03 5.07 8.64", "Hf -1.27 3.50 8.92", "O -2.21 1.53 9.11", "O -2.36 5.38 9.28", "O 0.45 2.60 9.87", "S 1.90 5.22 11.03", "C 0.47 6.24 11.53", "C 0.36 6.35 13.04", "C -0.50 7.55 13.42", "C -0.61 7.74 14.93", "C -1.39 8.99 15.30", "C -1.51 9.19 16.80", "C -2.28 10.45 17.18", "C -2.40 10.63 18.69", "C -3.17 11.89 19.08", "C -3.29 12.07 20.59", "C -4.05 13.33 20.99", "C -4.17 13.51 22.50", "C -4.94 14.76 22.90", "C -5.04 14.94 24.42", "C -5.81 16.20 24.82", "C -5.92 16.39 26.34", "C -6.68 17.66 26.73", "C -6.79 17.85 28.24", "H 0.61 7.24 11.09", "H -0.45 5.80 11.11", "H 1.37 6.47 13.47", "H -0.05 5.41 13.46", "H -1.51 7.46 12.98", "H -0.06 8.46 12.97", "H 0.41 7.80 15.36", "H -1.08 6.85 15.39", "H -0.91 9.87 14.84", "H -2.40 8.94 14.84", "H -2.01 8.30 17.25", "H -0.50 9.22 17.25", "H -3.29 10.41 16.73", "H -1.78 11.33 16.74", "H -2.90 9.74 19.13", "H -1.39 10.66 19.14", "H -4.18 11.86 18.63", "H -2.67 12.77 18.64", "H -3.78 11.18 21.03", "H -2.27 12.10 21.04", "H -3.56 14.21 20.55", "H -5.07 13.29 20.55", "H -4.65 12.62 22.94", "H -3.15 13.54 22.94", "H -5.95 14.73 22.46", "H -4.45 15.65 22.46", "H -4.03 14.98 24.85", "H -5.53 14.05 24.86", "H -5.33 17.09 24.38", "H -6.83 16.17 24.39", "H -6.41 15.51 26.79", "H -4.91 16.42 26.78", "H -7.70 17.62 26.28", "H -6.19 18.53 26.27", "H -7.35 18.77 28.49", "H -5.80 17.93 28.70", "H -7.31 17.01 28.71", "S -1.76 3.67 11.81", "C -2.97 4.98 12.30", "C -3.13 5.14 13.82", "C -3.99 6.36 14.21", "C -4.12 6.55 15.73", "C -4.91 7.80 16.14", "C -5.04 7.99 17.66", "C -5.80 9.25 18.07", "C -5.93 9.44 19.59", "C -6.70 10.70 20.00", "C -6.82 10.89 21.51", "C -7.59 12.15 21.93", "C -7.70 12.34 23.44", "C -8.47 13.59 23.85", "C -8.59 13.79 25.37", "C -9.36 15.06 25.75", "C -9.49 15.28 27.26", "C -10.26 16.56 27.61", "C -10.40 16.81 29.11", "H -2.60 5.92 11.84", "H -3.93 4.76 11.81", "H -2.13 5.24 14.28", "H -3.56 4.22 14.24", "H -4.99 6.27 13.75", "H -3.55 7.27 13.76", "H -3.11 6.59 16.18", "H -4.60 5.65 16.17", "H -4.43 8.69 15.70", "H -5.92 7.76 15.69", "H -5.53 7.10 18.10", "H -4.03 8.02 18.11", "H -6.82 9.23 17.62", "H -5.31 10.14 17.63", "H -6.42 8.55 20.03", "H -4.92 9.47 20.03", "H -7.71 10.67 19.56", "H -6.21 11.59 19.56", "H -7.30 10.00 21.96", "H -5.80 10.92 21.96", "H -7.10 13.04 21.48", "H -8.60 12.11 21.49", "H -8.19 11.45 23.89", "H -6.69 12.37 23.88", "H -9.49 13.56 23.41", "H -7.99 14.48 23.40", "H -7.58 13.83 25.81", "H -9.08 12.91 25.82", "H -8.87 15.94 25.29", "H -10.38 15.01 25.30", "H -9.99 14.41 27.72", "H -8.48 15.32 27.71", "H -11.26 16.51 27.15", "H -9.76 17.42 27.14", "H -10.96 17.74 29.31", "H -9.42 16.91 29.60", "H -10.93 15.99 29.61", "H 0.95 3.26 10.42", "H -2.71 2.65 11.69"]}, "run_times": ["rev-vdW-DF2 relaxation of a molecule in VASP, with the learned potential PET-MAD-S choosing the steps, 2 runs (57 atoms): 484 to 577 s each on 32 vCPUs (AMD EPYC).", "single points of a molecule in VASP, in rev-vdW-DF2, optB88-vdW, BEEF-vdW (57 atoms): 556 s on 32 vCPUs (AMD EPYC).", "single points of a molecule in VASP, in r²SCAN+rVV10 (57 atoms): 564 s on 32 vCPUs (AMD EPYC).", "search over packings with the learned potential PET-MAD-S and D3, 6 runs (54 to 150 atoms): 282 to 2,394 s each on 32 vCPUs (AMD EPYC, Intel Xeon).", "rev-vdW-DF2 relaxation in VASP, with the learned potential PET-MAD-S choosing the steps, 7 runs (93 to 150 atoms): 924 to 15,076 s each on 32 vCPUs (AMD EPYC).", "rev-vdW-DF2 relaxation in VASP, with the learned potential PET-MAD-S choosing the steps, 3 runs (36 atoms): 810 to 897 s each on 16 vCPUs (AMD EPYC).", "single points in VASP, in rev-vdW-DF2, optB88-vdW, BEEF-vdW, 2 runs (93 to 150 atoms): 593 to 905 s each on 32 vCPUs (AMD EPYC, Intel Xeon).", "single points in VASP, in r²SCAN+rVV10, 3 runs (36 to 150 atoms): 888 to 3,513 s each on 32 vCPUs (AMD EPYC).", "single points in VASP, in rev-vdW-DF2, with spin, 2 runs (93 to 150 atoms): 739 to 800 s each on 32 vCPUs (AMD EPYC, Intel Xeon).", "single points in VASP, in rev-vdW-DF2, optB88-vdW, BEEF-vdW (36 atoms): 803 s on 16 vCPUs (AMD EPYC).", "search over packings with the learned potential PET-MAD-S and D3, 6 runs (45 to 93 atoms): 170 to 628 s each on 16 vCPUs (AMD EPYC)."]}